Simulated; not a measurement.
{"material": "C2/c Cu₆Sn₅(100) on I4₁/amd TiO₂(101)", "family": "metals on semiconductors and insulators", "design": {"substrate": "TiO2 I4_1/amd", "film": "Cu6Sn5", "fit": 1}, "method": "One abrupt interface between two stoichiometric slabs in vacuum, at 0 K, with the film strained to the substrate. Indices are on the axes of each space group's standard setting. Each crystal was relaxed beforehand in r²SCAN+rVV10 in VASP. The learned potential PET-MAD ranked its faces and endings, and with D3 chose the arrangement, and but for magnetic metals and some other magnets set the film's thinning and inner displacements and each slab's far face, which DFT holds as they are. r²SCAN+rVV10 in our DFT code (PAW, 480 eV, dipole correction) relaxed up to 6 Å on each side of the interface, and the same atoms of each slab alone, for up to three pairs of endings. The values are those of the pair with the highest work of separation less the cost of its two cuts, which is the potential's less what the bare slabs gain in DFT. Band edges are those of the unstrained bulk crystals in HSE06, plus any spin–orbit shift from r²SCAN in VASP, lined up by the atoms' potentials in each slab's middle, and followed to the interface along any field there.", "check_against_measurements": {"summary": "The barriers were compared with published measurements on 249 pairs, whatever face was measured and with a pair's two barriers related by its measured gap, and were 0.45 eV off for electrons and 0.53 for holes (root mean square), with the largest misses on wide gaps. Their differences between two substrates under one metal beat predicting none, though for electrons only narrowly without the gaps of over 5 eV, but those between two metals on one substrate didn't: they were 0.44 eV off against 0.38, though 70% of those measured at 0.2 eV or more had the right sign. The works were compared with those of 62 pairs, mostly from liquid drops on ceramics or glass and then raised by 28% (the median by which the solid metals' calculated surface energies exceed their liquids' measured surface tensions), and were 0.76 J/m² too high on average, most of all on nitrides, SiC and diamond, and their differences were worse than predicting none (1.04 against 0.54 J/m²). The dipole is unchecked. Where two metals' barriers were calculated to differ by 0.65 eV or more, the measured difference was typically a third of that, so a ranking of metals is the calculation's, and may not hold in real contacts. The 25 electron barriers that were calculated at 0.6 eV or less, with 1.5 eV or more for holes, were 0.5 eV too low on average. About a fifth of the library was added after this comparison: most of its magnets, ordered alloys and semimetals, every crystal of over 24 atoms, and those with Pr, Nd or a noble gas. Eleven electron barriers with those metals, seven of them Cr's, were then 0.77 eV off, or 0.43 without Cr on BN, which was 2.2 eV too low. Three more were stopped unfinished.", "properties": {"electron barrier": {"bar": "missed, with an error in a change of substrate of 0.63 eV, against a bar of 0.40 and 1.31 for predicting no change", "least_change_taken_as_resolved": "0.65 eV"}, "hole barrier": {"bar": "missed, with an error in a change of substrate of 0.80 eV, against a bar of 0.40 and 1.71 for predicting no change", "least_change_taken_as_resolved": "0.8 eV"}}, "failed": {"a barrier's change between two metals on one substrate": "an error of 0.44 eV, against a bar of 0.40 and 0.38 for predicting no change", "work of separation": "an error in a change of 1.04 J/m², against a bar of 0.45 and 0.54 for predicting no change"}}, "known_limit": "Against measurements of liquid metals on crystals with a gap, this method's works of separation did worse than predicting no change. They are those of ideal, clean faces, and can be many times the measured ones, above all on diamond, SiC and nitrides. Our DFT code often warns that a k-mesh, which is shifted off Γ, lacks the crystal's symmetry. For 107 bulk crystals with that warning, the HSE06 gaps were within 0.1 eV of VASP's. Its effect on the slabs is untested.", "warnings": ["Nothing tests how far the two crystals would react in time, or whether this interface could be grown. Other faces, endings or oxygen contents can give very different values."], "caution": "Some of these results are doubtful; see the notes after them.", "substrate": {"formula": "TiO2", "space_group": "I4_1/amd", "lattice_lengths_A": [3.785, 3.785, 9.516], "face": "(101)", "cells_in_the_ending": 1, "outer_planes_before_relaxing": "O, TiO at 0.8 Å, TiO at 1.5 Å, O at 2.3 Å", "on_the_relaxed_bare_face": "each element's outermost atom lies at a depth of 0.0 Å for O and 0.8 Å for Ti", "hse06_gap_eV": 3.59, "r2scan_rvv10_gap_without_spin_orbit_coupling_eV": 2.48, "spin_orbit_coupling_included": false, "bare_ionisation_energy_eV": 8.53, "bare_electron_affinity_eV": 4.94}, "film": {"formula": "Cu6Sn5", "space_group": "C2/c", "lattice_lengths_A": [10.944, 7.237, 9.824], "face": "(100)", "cells_in_the_ending": 1, "outer_planes_before_relaxing": "Cu₂Sn₂, Cu₂Sn₂ at 1.2 Å, Cu₄Sn₂ at 2.3 Å", "on_the_relaxed_bare_face": "each element's outermost atom lies at a depth of 0.0 Å for Sn and 0.4 Å for Cu", "note": "The lattice lengths are the unstrained crystal's, and the bare levels the strained film's.", "bare_work_function_eV": 4.56}, "fit": "1 cell of Cu₆Sn₅(100) on 4 of TiO₂(101), with [010] along [010], in 77.5 Å² and 210 atoms; the film is strained by +4.6% and +4.2% in the plane and −3.3% along its normal", "values": {"electron_barrier_eV": 0.23, "hole_barrier_eV": 3.36, "work_of_separation_J_per_m2": 0.68, "shortest_distance_across_A": 1.94, "interface_dipole_eV": -0.6}, "standard_errors": {"electron_barrier_eV": 0.2, "hole_barrier_eV": 0.2, "interface_dipole_eV": 0.2}, "definitions": {"electron_barrier_eV": "The substrate's conduction edge less the Fermi level.", "hole_barrier_eV": "The Fermi level less the substrate's valence edge.", "work_of_separation_J_per_m2": "The energy to part the interface into two relaxed slabs, with the film still strained.", "shortest_distance_across_A": "The shortest distance between an atom of the substrate and one of the film.", "interface_dipole_eV": "How far joining raises the film's levels against the substrate's, from where a common vacuum level puts them.", "standard_errors": "Rough allowances for tied endings, a field in a slab, charge in r²SCAN's bands or a semimetal's gap on the k-mesh. They aren't statistical, and leave out the method's own error."}, "search": ["the learned potential PET-MAD, with D3's dispersion, relaxed 48 placings of 3 pairs of endings, and has a work of separation of 0.76 J/m² for this one", "TiO₂ ends, before relaxing and in one cell of its face, in O, TiO at 0.8 Å, TiO at 1.5 Å, O at 2.3 Å", "Cu₆Sn₅ ends, before relaxing and in one cell of its face, in Cu₂Sn₂, Cu₂Sn₂ at 1.2 Å, Cu₄Sn₂ at 2.3 Å"], "other_endings": ["in the same DFT with Cu₆Sn₅ ending in Cu₂Sn₂, Cu₄Sn₂ at 1.2 Å, Cu₂Sn₂ at 2.3 Å, which ranks 0.07 J/m² behind: electron barrier 0.24 eV, hole barrier 3.36 eV, dipole −0.69 eV and work of separation 0.62 J/m², with a bare work function of 4.48 eV for Cu₆Sn₅ and Cu–O nearest across (its joined cell's furthest atom, of Sn, moved 0.29 Å; less sure, for charge in r²SCAN's own bands)", "in the same DFT with Cu₆Sn₅ ending in Cu₂Sn₂, Cu₂Sn₂ at 1.1 Å, Cu₂Sn₂ at 2.2 Å, which ranks 0.11 J/m² behind: electron barrier 0.23 eV, hole barrier 3.37 eV, dipole −0.77 eV and work of separation 0.57 J/m², with a bare work function of 4.40 eV for Cu₆Sn₅ and Cu–O nearest across (its joined cell's furthest atom, of Cu, moved 0.36 Å; less sure, for charge in r²SCAN's own bands and a rearranged bare slab)"], "bonding": "shortest distance across 1.94 Å (Cu–O, the film's atom first); contacts within 1.17 times their covalent radii and 0.7 Å of both atoms' shortest: Cu–O 2.6 per nm² at 1.94 Å, Sn–Ti 2.6 per nm² at 3.03 Å", "structure": {"cell_A": [[-7.571, 0.0, 0.0], [0.0, -10.242, 0.0], [0.0, 0.0, 50.4]], "symbols": "O Ti O O Ti O O Ti O O Ti O O Ti O O Ti O O Ti O O Ti O O Ti O O Ti O O Ti O O Ti O O Ti O O Ti O O Ti O O Ti O O Ti O O Ti O O Ti O O Ti O O Ti O O Ti O O Ti O O Ti O O Ti O O Ti O O Ti O O Ti O O Ti O O Ti O O Ti O O Ti O O Ti O O Ti O O Ti O O Ti O O Ti O O Ti O O Ti O O Ti O O Ti O O Ti O O Ti O O Ti O O Ti O O Ti O O Ti O O Ti O Sn Sn Cu Cu Sn Sn Cu Cu Cu Cu Cu Cu Sn Sn Cu Cu Sn Sn Cu Cu Sn Sn Sn Sn Cu Cu Sn Sn Cu Cu Cu Cu Cu Cu Sn Sn Cu Cu Sn Sn Cu Cu Sn Sn Sn Sn Cu Cu Sn Sn Cu Cu Cu Cu Cu Cu Sn Sn Cu Cu Sn Sn Cu Cu Sn Sn", "substrate_atoms": 144, "positions_from_the_learned_potential_A": [[-5.68, -4.17, 7.07], [-5.68, -2.56, 7.93], [-3.79, -2.06, 7.7], [-5.68, -0.61, 8.48], [-3.79, -0.23, 8.49], [-5.68, -3.5, 9.44], [-3.79, -0.62, 10.53], [-5.67, -3.98, 11.33], [-3.79, -3.58, 11.46], [-5.68, -2.1, 12.01], [-3.79, -1.74, 12.16], [-5.68, -5.01, 12.89], [-3.79, -2.07, 14.06], [-3.79, -0.22, 14.8], [-3.79, -4.98, 14.94], [-5.68, -3.5, 15.53], [-3.79, -3.13, 15.68], [-3.79, -1.29, 16.41], [-3.79, -3.47, 17.58], [-3.79, -1.62, 18.31], [-5.68, -1.26, 18.46], [-5.68, -4.9, 19.05], [-3.79, -4.53, 19.19], [-3.79, -2.69, 19.93], [-3.79, -4.87, 21.1], [-3.79, -3.02, 21.83], [-5.68, -2.69, 21.99], [-3.78, -1.19, 22.54], [-5.68, -0.8, 22.63], [-3.77, -4.15, 23.47], [-5.66, -1.26, 24.56], [-3.77, -4.53, 25.44], [-5.67, -4.15, 25.49], [-3.77, -2.7, 26.2], [-5.68, -2.24, 26.06], [-5.77, -0.58, 26.94], [-1.9, -4.17, 7.07], [-1.9, -2.56, 7.93], [-0.0, -2.06, 7.7], [-1.9, -0.61, 8.48], [-0.01, -0.23, 8.49], [-1.89, -3.5, 9.44], [-0.0, -0.62, 10.53], [-1.89, -3.98, 11.33], [-7.57, -3.58, 11.46], [-1.89, -2.1, 12.01], [-0.0, -1.74, 12.16], [-1.89, -5.01, 12.89], [-0.0, -2.07, 14.06], [-0.0, -0.22, 14.8], [-0.0, -4.98, 14.94], [-1.89, -3.5, 15.53], [-0.0, -3.13, 15.68], [-0.0, -1.29, 16.41], [-0.0, -3.47, 17.58], [-0.0, -1.62, 18.31], [-1.89, -1.26, 18.46], [-1.89, -4.9, 19.05], [-0.0, -4.53, 19.19], [-0.0, -2.69, 19.93], [-0.0, -4.87, 21.1], [-0.0, -3.02, 21.83], [-1.89, -2.68, 21.98], [-7.57, -1.18, 22.54], [-1.89, -0.79, 22.63], [-0.01, -4.15, 23.47], [-1.88, -1.28, 24.54], [-0.0, -4.52, 25.41], [-1.88, -4.2, 25.55], [-0.0, -2.72, 26.24], [-1.89, -2.19, 26.07], [-1.89, -0.59, 26.92], [-3.79, -9.29, 7.07], [-3.79, -7.68, 7.93], [-1.89, -7.18, 7.7], [-3.79, -5.73, 8.48], [-1.9, -5.35, 8.49], [-3.79, -8.62, 9.44], [-1.89, -5.74, 10.53], [-3.78, -9.1, 11.33], [-1.89, -8.7, 11.46], [-3.79, -7.22, 12.01], [-1.89, -6.86, 12.16], [-3.79, -10.13, 12.89], [-1.89, -7.19, 14.06], [-1.89, -5.34, 14.8], [-1.89, -10.1, 14.94], [-3.79, -8.62, 15.53], [-1.89, -8.26, 15.68], [-1.89, -6.41, 16.41], [-1.89, -8.59, 17.58], [-1.89, -6.74, 18.31], [-3.79, -6.38, 18.46], [-3.79, -10.02, 19.05], [-1.89, -9.65, 19.19], [-1.89, -7.81, 19.93], [-1.89, -9.99, 21.1], [-1.89, -8.14, 21.83], [-3.79, -7.8, 21.98], [-1.89, -6.31, 22.54], [-3.79, -5.91, 22.63], [-1.91, -9.27, 23.47], [-3.8, -6.4, 24.55], [-1.91, -9.65, 25.43], [-3.8, -9.32, 25.55], [-1.91, -7.82, 26.2], [-3.79, -7.32, 26.06], [-3.79, -5.71, 26.92], [-0.0, -9.29, 7.07], [-0.0, -7.68, 7.93], [-5.68, -7.18, 7.7], [-0.0, -5.73, 8.48], [-5.69, -5.35, 8.49], [-0.0, -8.62, 9.44], [-5.68, -5.74, 10.53], [-7.57, -9.1, 11.33], [-5.68, -8.7, 11.46], [-0.0, -7.22, 12.01], [-5.68, -6.86, 12.16], [-0.0, -10.13, 12.89], [-5.68, -7.19, 14.06], [-5.68, -5.34, 14.8], [-5.68, -10.1, 14.94], [-0.0, -8.62, 15.53], [-5.68, -8.26, 15.68], [-5.68, -6.41, 16.41], [-5.68, -8.59, 17.58], [-5.68, -6.74, 18.31], [-0.0, -6.38, 18.46], [-0.0, -10.02, 19.05], [-5.68, -9.65, 19.19], [-5.68, -7.81, 19.93], [-5.68, -9.99, 21.1], [-5.68, -8.14, 21.83], [-0.0, -7.81, 21.99], [-5.68, -6.3, 22.54], [-0.0, -5.92, 22.63], [-5.67, -9.27, 23.47], [-0.02, -6.38, 24.56], [-5.68, -9.64, 25.41], [-0.01, -9.28, 25.49], [-5.68, -7.84, 26.24], [-7.57, -7.36, 26.06], [-7.48, -5.7, 26.94], [-0.08, -3.4, 43.33], [-5.59, -8.53, 43.33], [-6.4, -0.92, 43.03], [-6.84, -6.05, 43.04], [-1.74, -6.95, 42.41], [-3.92, -1.83, 42.41], [-2.53, -4.13, 42.14], [-3.13, -9.25, 42.13], [-6.46, -2.41, 41.12], [-6.77, -7.53, 41.12], [-5.32, -10.07, 41.07], [-0.34, -4.96, 41.08], [-0.56, -9.93, 41.44], [-5.11, -4.81, 41.44], [-2.96, -0.53, 40.17], [-2.71, -5.64, 40.17], [-4.23, -7.85, 40.15], [-1.43, -2.74, 40.15], [-6.54, -3.9, 39.16], [-6.7, -9.01, 39.16], [-5.36, -1.36, 38.96], [-0.3, -6.48, 38.96], [-4.04, -4.4, 38.25], [-1.62, -9.52, 38.25], [-2.86, -1.88, 38.03], [-2.8, -7.01, 38.03], [-5.35, -7.95, 37.11], [-0.31, -2.83, 37.11], [-6.44, -5.21, 37.05], [-6.79, -0.09, 37.06], [-2.83, -3.31, 36.0], [-2.83, -8.44, 36.0], [-1.59, -0.75, 36.0], [-4.07, -5.87, 36.0], [-4.32, -0.75, 36.0], [-1.34, -5.88, 36.0], [-6.79, -1.41, 34.95], [-6.44, -6.54, 34.95], [-0.31, -8.92, 34.9], [-5.35, -3.8, 34.89], [-2.8, -4.75, 33.97], [-2.86, -9.86, 33.97], [-1.62, -2.23, 33.76], [-4.04, -7.35, 33.75], [-0.31, -5.25, 33.06], [-5.35, -0.13, 33.06], [-6.68, -2.73, 32.79], [-6.55, -7.85, 32.79], [-1.45, -8.92, 31.9], [-4.21, -3.81, 31.9], [-2.76, -6.07, 31.85], [-2.91, -0.95, 31.85], [-6.75, -4.35, 30.87], [-6.48, -9.47, 30.87], [-5.27, -1.57, 30.87], [-0.4, -6.68, 30.87], [-0.45, -1.79, 30.54], [-5.22, -6.91, 30.54], [-3.0, -2.43, 29.89], [-2.67, -7.55, 29.89], [-3.74, -9.94, 29.56], [-1.93, -4.81, 29.56], [-6.99, -5.63, 28.81], [-6.24, -0.51, 28.81], [-5.32, -3.41, 28.91], [-0.36, -8.54, 28.91]], "relaxed_positions_A": [[-5.68, -4.17, 7.07], [-5.68, -2.56, 7.93], [-3.79, -2.06, 7.7], [-5.68, -0.61, 8.48], [-3.79, -0.23, 8.49], [-5.68, -3.5, 9.44], [-3.79, -0.62, 10.53], [-5.67, -3.98, 11.33], [-3.79, -3.58, 11.46], [-5.68, -2.1, 12.01], [-3.79, -1.74, 12.16], [-5.68, -5.01, 12.89], [-3.79, -2.07, 14.06], [-3.79, -0.22, 14.8], [-3.79, -4.98, 14.94], [-5.68, -3.5, 15.53], [-3.79, -3.13, 15.68], [-3.79, -1.29, 16.41], [-3.79, -3.47, 17.58], [-3.79, -1.62, 18.31], [-5.68, -1.26, 18.46], [-5.68, -4.9, 19.05], [-3.79, -4.53, 19.19], [-3.79, -2.69, 19.93], [-3.79, -4.87, 21.1], [-3.79, -3.02, 21.83], [-5.67, -2.67, 21.97], [-3.78, -1.19, 22.54], [-5.68, -0.79, 22.66], [-3.76, -4.14, 23.46], [-5.65, -1.23, 24.57], [-3.76, -4.5, 25.44], [-5.67, -4.11, 25.47], [-3.76, -2.67, 26.22], [-5.68, -2.23, 26.11], [-5.78, -0.53, 26.93], [-1.9, -4.17, 7.07], [-1.9, -2.56, 7.93], [-0.0, -2.06, 7.7], [-1.9, -0.61, 8.48], [-0.01, -0.23, 8.49], [-1.89, -3.5, 9.44], [-0.0, -0.62, 10.53], [-1.89, -3.98, 11.33], [-7.57, -3.58, 11.46], [-1.89, -2.1, 12.01], [0.0, -1.74, 12.16], [-1.89, -5.01, 12.89], [0.0, -2.07, 14.06], [0.0, -0.22, 14.8], [0.0, -4.98, 14.94], [-1.89, -3.5, 15.53], [0.0, -3.13, 15.68], [0.0, -1.29, 16.41], [0.0, -3.47, 17.58], [0.0, -1.62, 18.31], [-1.89, -1.26, 18.46], [-1.89, -4.9, 19.05], [0.0, -4.53, 19.19], [0.0, -2.69, 19.93], [0.0, -4.87, 21.1], [0.0, -3.02, 21.83], [-1.89, -2.67, 21.96], [-7.57, -1.18, 22.55], [-1.89, -0.79, 22.65], [-0.0, -4.12, 23.46], [-1.89, -1.25, 24.56], [0.01, -4.5, 25.41], [-1.88, -4.16, 25.54], [-0.0, -2.69, 26.25], [-1.88, -2.16, 26.1], [-1.88, -0.55, 26.93], [-3.79, -9.29, 7.07], [-3.79, -7.68, 7.93], [-1.89, -7.18, 7.7], [-3.79, -5.73, 8.48], [-1.9, -5.35, 8.49], [-3.79, -8.62, 9.44], [-1.89, -5.74, 10.53], [-3.78, -9.1, 11.33], [-1.89, -8.7, 11.46], [-3.79, -7.22, 12.01], [-1.89, -6.86, 12.16], [-3.79, -10.13, 12.89], [-1.89, -7.19, 14.06], [-1.89, -5.34, 14.8], [-1.89, -10.1, 14.94], [-3.79, -8.62, 15.53], [-1.89, -8.26, 15.68], [-1.89, -6.41, 16.41], [-1.89, -8.59, 17.58], [-1.89, -6.74, 18.31], [-3.79, -6.38, 18.46], [-3.79, -10.02, 19.05], [-1.89, -9.65, 19.19], [-1.89, -7.81, 19.93], [-1.89, -9.99, 21.1], [-1.89, -8.14, 21.83], [-3.79, -7.79, 21.96], [-1.9, -6.31, 22.54], [-3.79, -5.91, 22.65], [-1.91, -9.26, 23.46], [-3.79, -6.38, 24.56], [-1.92, -9.62, 25.44], [-3.8, -9.28, 25.54], [-1.92, -7.79, 26.22], [-3.79, -7.28, 26.1], [-3.8, -5.67, 26.93], [-0.0, -9.29, 7.07], [-0.0, -7.68, 7.93], [-5.68, -7.18, 7.7], [-0.0, -5.73, 8.48], [-5.69, -5.35, 8.49], [-0.0, -8.62, 9.44], [-5.68, -5.74, 10.53], [-7.57, -9.1, 11.33], [-5.68, -8.7, 11.46], [0.0, -7.22, 12.01], [-5.68, -6.86, 12.16], [0.0, -10.13, 12.89], [-5.68, -7.19, 14.06], [-5.68, -5.34, 14.8], [-5.68, -10.1, 14.94], [0.0, -8.62, 15.53], [-5.68, -8.26, 15.68], [-5.68, -6.41, 16.41], [-5.68, -8.59, 17.58], [-5.68, -6.74, 18.31], [0.0, -6.38, 18.46], [0.0, -10.02, 19.05], [-5.68, -9.65, 19.19], [-5.68, -7.81, 19.93], [-5.68, -9.99, 21.1], [-5.68, -8.14, 21.83], [-0.0, -7.79, 21.97], [-5.68, -6.31, 22.55], [-0.0, -5.92, 22.67], [-5.68, -9.25, 23.46], [-0.03, -6.35, 24.57], [-5.69, -9.62, 25.41], [-0.01, -9.23, 25.47], [-5.68, -7.81, 26.25], [-7.57, -7.35, 26.11], [-7.46, -5.65, 26.93], [-0.08, -3.38, 43.29], [-5.59, -8.51, 43.3], [-6.4, -0.9, 43.0], [-6.84, -6.03, 43.01], [-1.75, -6.93, 42.38], [-3.92, -1.8, 42.38], [-2.53, -4.11, 42.11], [-3.13, -9.23, 42.1], [-6.47, -2.39, 41.09], [-6.78, -7.51, 41.09], [-5.32, -10.05, 41.04], [-0.34, -4.94, 41.05], [-0.56, -9.91, 41.4], [-5.11, -4.79, 41.41], [-2.96, -0.51, 40.14], [-2.71, -5.62, 40.14], [-4.24, -7.83, 40.12], [-1.43, -2.72, 40.12], [-6.54, -3.88, 39.13], [-6.7, -8.99, 39.13], [-5.36, -1.34, 38.93], [-0.31, -6.46, 38.92], [-4.04, -4.38, 38.22], [-1.63, -9.5, 38.22], [-2.87, -1.86, 38.0], [-2.8, -6.98, 38.0], [-5.35, -7.93, 37.08], [-0.31, -2.81, 37.07], [-6.44, -5.19, 37.02], [-6.79, -0.07, 37.03], [-2.84, -3.29, 35.97], [-2.83, -8.41, 35.97], [-1.6, -0.73, 35.97], [-4.07, -5.85, 35.97], [-4.32, -0.73, 35.97], [-1.35, -5.85, 35.97], [-6.79, -1.39, 34.91], [-6.45, -6.51, 34.92], [-0.31, -8.9, 34.86], [-5.36, -3.78, 34.86], [-2.8, -4.72, 33.94], [-2.87, -9.84, 33.94], [-1.63, -2.21, 33.73], [-4.04, -7.32, 33.72], [-0.32, -5.28, 33.06], [-5.35, -0.16, 33.06], [-6.69, -2.75, 32.78], [-6.55, -7.87, 32.78], [-1.43, -8.9, 31.89], [-4.23, -3.78, 31.89], [-2.76, -6.02, 31.81], [-2.91, -0.9, 31.81], [-6.76, -4.39, 30.88], [-6.48, -9.51, 30.88], [-5.23, -1.54, 30.86], [-0.44, -6.66, 30.86], [-0.46, -1.78, 30.59], [-5.21, -6.9, 30.59], [-3.04, -2.42, 29.89], [-2.63, -7.54, 29.89], [-3.81, -9.84, 29.55], [-1.86, -4.72, 29.55], [-6.97, -5.66, 28.81], [-6.27, -0.54, 28.81], [-5.45, -3.37, 28.91], [-0.22, -8.49, 28.9]], "largest_force_eV_per_A": 0.025}, "notes_on_the_results": {"warnings": ["The Fermi level has reached r²SCAN's own conduction band, whose carriers hold it back, so the barriers are less sure. The edges are read just behind the relaxed atoms."]}, "run_times": ["structure search with the learned potential PET-MAD and D3 (210 atoms): 672 s on 16 vCPUs (AMD EPYC).", "r²SCAN+rVV10 potentials and edges of a bulk crystal in our DFT code (6 atoms): 7 s on 16 vCPUs (Intel Xeon).", "HSE06 band edges of a bulk crystal in our DFT code (6 atoms): 8 s on 16 vCPUs (AMD EPYC).", "r²SCAN+rVV10 relaxation of a slab in our DFT code, 7 runs (66 to 210 atoms): 73 to 1,167 s each on 16 vCPUs (AMD EPYC, Intel Xeon).", "r²SCAN+rVV10 single point of a slab in our DFT code, 3 runs (210 atoms): 328 to 417 s each on 60 vCPUs (AMD EPYC).", "r²SCAN+rVV10 single point of a slab in our DFT code, 4 runs (66 to 144 atoms): 80 to 202 s each on 16 vCPUs (AMD EPYC, Intel Xeon)."]}